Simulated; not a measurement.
{"material": "R-3m CaCN₂(01-12) on P4₂/mnm TiO₂(110)", "family": "junctions of semiconductors and insulators", "design": {"substrate": "TiO2", "film": "CaCN2", "fit": 1}, "method": "One abrupt interface between two stoichiometric slabs in vacuum, at 0 K, with the film strained to the substrate. Indices are on the axes of each space group's standard setting. Each crystal was relaxed beforehand in r²SCAN+rVV10 in VASP. The learned potential PET-MAD ranked its faces and endings, and with D3 chose the arrangement, and but for magnetic metals and some other magnets set the film's thinning and inner displacements and each slab's far face, which DFT holds as they are. r²SCAN+rVV10 in our DFT code (PAW, 480 eV, dipole correction) relaxed up to 6 Å on each side of the interface, and the same atoms of each slab alone, for up to three pairs of endings. The values are those of the pair with the highest work of separation less the cost of its two cuts, which is the potential's less what the bare slabs gain in DFT. Band edges are those of the unstrained bulk crystals in HSE06, plus any spin–orbit shift from r²SCAN in VASP, lined up by the atoms' potentials in each slab's middle, and followed to the interface along any field there.", "check_against_measurements": {"summary": "The valence offsets were compared with published measurements on 103 pairs, whatever face was measured, and the conduction offsets on 40, many of them derived from measured gaps. They were 0.91 and 0.93 eV off (root mean square). Half of the valence offsets were within 0.38 eV, but 19 missed by over 1 eV, and the worst by 3.9 eV. Sorted afterwards, those with a face that is said to be made neutral by a partly filled plane, or with a warning of a field, did no better than predicting no change, and those with a gap of over 6 eV were about 1.2 eV off. The work and the dipole are unchecked. About a fifth of the library was added after this comparison: most of its magnets, ordered alloys and semimetals, every crystal of over 24 atoms, and those with Pr, Nd or a noble gas.", "properties": {"valence offset": {"bar": "missed, with a mean error in a change of 0.92 eV, against a bar of 0.35 and 1.76 for predicting no change", "least_change_taken_as_resolved": "0.95 eV"}, "conduction offset": {"bar": "missed, with a mean error in a change of 0.70 eV, against a bar of 0.35 and 1.42 for predicting no change", "least_change_taken_as_resolved": "0.95 eV"}}}, "known_limit": "Our DFT code often warns that a k-mesh, which is shifted off Γ, lacks the crystal's symmetry. For 107 bulk crystals with that warning, the HSE06 gaps were within 0.1 eV of VASP's. Its effect on the slabs is untested.", "warnings": ["Nothing tests how far the two crystals would react in time, or whether this interface could be grown. Other faces, endings or oxygen contents can give very different values."], "substrate": {"formula": "TiO2", "space_group": "P4_2/mnm", "lattice_lengths_A": [4.587, 4.587, 2.957], "face": "(110)", "cells_in_the_ending": 1, "outer_planes_before_relaxing": "O, Ti₂O₂ at 1.3 Å, O at 2.5 Å", "on_the_relaxed_bare_face": "each element's outermost atom lies at a depth of 0.0 Å for O and 1.1 Å for Ti", "hse06_gap_eV": 3.37, "r2scan_rvv10_gap_without_spin_orbit_coupling_eV": 2.21, "spin_orbit_coupling_included": false, "bare_ionisation_energy_eV": 8.07, "bare_electron_affinity_eV": 4.69}, "film": {"formula": "CaCN2", "space_group": "R-3m", "lattice_lengths_A": [3.667, 3.667, 14.834], "face": "(01-12)", "cells_in_the_ending": 1, "outer_planes_before_relaxing": "N, CaC at 0.5 Å, N at 1.0 Å, N at 2.9 Å", "on_the_relaxed_bare_face": "each element's outermost atom lies at a depth of 0.0 Å for N, 0.5 Å for C and 0.5 Å for Ca", "note": "The lattice lengths are the unstrained crystal's, and the bare levels the strained film's.", "hse06_gap_eV": 4.85, "r2scan_rvv10_gap_without_spin_orbit_coupling_eV": 3.92, "spin_orbit_coupling_included": false, "bare_ionisation_energy_eV": 5.48, "bare_electron_affinity_eV": 0.63}, "fit": "3 cells of CaCN₂(01-12) on 3 of TiO₂(110), with [20-2-1] along [1-10], in 57.6 Å² and 192 atoms; the film is strained by +0.7% and −3.4% in the plane and +2.0% along its normal", "values": {"valence_offset_eV": 1.77, "conduction_offset_eV": 3.25, "work_of_separation_J_per_m2": 0.69, "shortest_distance_across_A": 1.98, "interface_dipole_eV": -0.81, "alignment": "staggered (type II), with the lower conduction edge in TiO₂ and the higher valence edge in CaCN₂"}, "standard_errors": {}, "definitions": {"valence_offset_eV": "The film's valence edge less the substrate's.", "conduction_offset_eV": "The film's conduction edge less the substrate's.", "work_of_separation_J_per_m2": "The energy to part the interface into two relaxed slabs, with the film still strained.", "shortest_distance_across_A": "The shortest distance between an atom of the substrate and one of the film.", "interface_dipole_eV": "How far joining raises the film's levels against the substrate's, from where a common vacuum level puts them."}, "search": ["the learned potential PET-MAD, with D3's dispersion, relaxed 32 placings, and has a work of separation of 0.77 J/m² for this one", "TiO₂ ends, before relaxing and in one cell of its face, in O, Ti₂O₂ at 1.3 Å, O at 2.5 Å", "CaCN₂ ends, before relaxing and in one cell of its face, in N, CaC at 0.5 Å, N at 1.0 Å, N at 2.9 Å"], "other_endings": [], "bonding": "shortest distance across 1.98 Å (N–Ti, the film's atom first); contacts within 1.17 times their covalent radii and 0.7 Å of both atoms' shortest: N–Ti 1.7 per nm² at 1.98 Å, Ca–O 3.5 per nm² at 2.39–2.47 Å, Ca–Ti 1.7 per nm² at 3.88 Å", "structure": {"cell_A": [[0.0, 6.488, 0.0], [-8.872, 0.0, 0.0], [0.0, 0.0, 53.76]], "symbols": "O Ti Ti O O O O Ti Ti O O O O Ti Ti O O O O Ti Ti O O O O Ti Ti O O O O Ti Ti O O O O Ti Ti O O O O Ti Ti O O O O Ti Ti O O O O Ti Ti O O O O Ti Ti O O O O Ti Ti O O O O Ti Ti O O O O Ti Ti O O O O Ti Ti O O O O Ti Ti O O O O Ti Ti O O O O Ti Ti O O O N Ca C N N Ca C N N Ca C N N Ca C N N Ca C N N Ca C N N Ca C N N Ca C N N Ca C N N Ca C N N Ca C N N Ca C N N Ca C N N Ca C N N Ca C N N Ca C N N Ca C N N Ca C N N Ca C N N Ca C N N Ca C N", "substrate_atoms": 108, "positions_from_the_learned_potential_A": [[-5.9, 6.48, 7.34], [-5.91, 3.24, 8.8], [-4.42, 0.0, 8.4], [-4.43, 2.03, 8.47], [-4.43, 4.46, 8.47], [-5.91, 0.0, 9.88], [-5.91, 3.24, 10.59], [-5.9, 6.49, 11.73], [-4.44, 3.24, 11.95], [-4.44, 5.19, 11.84], [-4.44, 1.3, 11.84], [-5.91, 3.24, 13.13], [-5.91, 0.0, 13.83], [-5.91, 3.24, 15.1], [-4.44, 0.0, 15.1], [-4.44, 1.97, 15.1], [-4.44, 4.51, 15.1], [-5.91, 0.0, 16.37], [-5.91, 3.24, 17.08], [-5.91, 0.0, 18.35], [-4.44, 3.24, 18.35], [-4.44, 5.22, 18.35], [-4.44, 1.27, 18.35], [-5.91, 3.24, 19.62], [-5.91, 0.0, 20.32], [-5.93, 3.29, 21.66], [-4.51, 0.04, 21.61], [-4.43, 1.96, 21.61], [-4.44, 4.53, 21.59], [-5.92, 0.01, 22.88], [-5.94, 3.26, 23.56], [-5.89, 0.06, 25.13], [-4.44, 3.24, 24.87], [-4.41, 5.26, 25.02], [-4.41, 1.24, 24.87], [-5.89, 3.26, 26.09], [-2.95, 6.48, 7.34], [-2.95, 3.24, 8.8], [-1.46, 0.0, 8.4], [-1.47, 2.03, 8.47], [-1.47, 4.46, 8.47], [-2.96, 0.0, 9.88], [-2.96, 3.24, 10.59], [-2.95, 6.49, 11.73], [-1.48, 3.24, 11.95], [-1.48, 5.19, 11.84], [-1.48, 1.3, 11.84], [-2.96, 3.24, 13.13], [-2.96, 0.0, 13.83], [-2.96, 3.24, 15.1], [-1.48, 0.0, 15.1], [-1.48, 1.97, 15.1], [-1.48, 4.51, 15.1], [-2.96, 0.0, 16.37], [-2.96, 3.24, 17.08], [-2.96, 0.0, 18.35], [-1.48, 3.24, 18.35], [-1.48, 5.22, 18.35], [-1.48, 1.27, 18.35], [-2.96, 3.24, 19.62], [-2.96, 0.0, 20.32], [-2.97, 3.27, 21.6], [-1.48, 0.03, 21.39], [-1.48, 1.96, 21.61], [-1.47, 4.53, 21.58], [-2.94, 6.45, 22.84], [-2.97, 3.29, 23.53], [-2.95, 6.47, 24.6], [-1.5, 3.26, 24.89], [-1.48, 5.27, 24.97], [-1.48, 1.22, 24.94], [-2.97, 3.16, 26.05], [-8.86, 6.48, 7.34], [-8.87, 3.24, 8.8], [-7.38, 0.0, 8.4], [-7.39, 2.03, 8.47], [-7.39, 4.46, 8.47], [-8.87, 0.0, 9.88], [-8.87, 3.24, 10.59], [-8.86, 6.49, 11.73], [-7.39, 3.24, 11.95], [-7.39, 5.19, 11.84], [-7.39, 1.3, 11.84], [0.0, 3.24, 13.13], [0.0, 0.0, 13.83], [0.0, 3.24, 15.1], [-7.39, 0.0, 15.1], [-7.39, 1.97, 15.1], [-7.39, 4.51, 15.1], [0.0, 0.0, 16.37], [0.0, 3.24, 17.08], [0.0, 0.0, 18.35], [-7.39, 3.24, 18.35], [-7.39, 5.22, 18.35], [-7.39, 1.27, 18.35], [0.0, 3.24, 19.62], [0.0, 0.0, 20.32], [-0.01, 3.27, 21.64], [-7.33, 0.05, 21.59], [-7.4, 1.96, 21.6], [-7.4, 4.53, 21.59], [-0.0, 6.47, 22.85], [-8.85, 3.27, 23.57], [-0.01, 0.01, 24.61], [-7.44, 3.28, 25.02], [-7.41, 5.29, 25.08], [-7.45, 1.25, 25.03], [-0.08, 3.25, 26.08], [-5.67, 0.68, 46.42], [-3.34, 0.74, 45.89], [-6.26, 6.21, 45.96], [-3.9, 3.07, 45.48], [-3.52, 0.5, 43.51], [-4.09, 2.81, 43.01], [-4.1, 6.05, 42.97], [-7.63, 0.79, 42.44], [-4.35, 2.48, 40.57], [-4.9, 4.77, 40.02], [-4.91, 1.53, 40.02], [-5.46, 0.57, 39.48], [-5.14, 4.56, 37.59], [-5.7, 0.37, 37.05], [-2.74, 1.45, 37.05], [-6.25, 2.66, 36.5], [-5.94, 0.16, 34.62], [-3.53, 0.29, 34.07], [-6.49, 5.7, 34.07], [-4.08, 2.59, 33.53], [-3.76, 6.39, 31.63], [-4.34, 2.22, 31.09], [-4.34, 5.44, 31.1], [-7.87, 0.22, 30.75], [-4.48, 1.84, 28.54], [-5.0, 4.3, 28.02], [-5.04, 1.06, 27.81], [-5.66, 0.23, 27.12], [-8.63, 2.84, 46.42], [-6.3, 2.91, 45.89], [-0.35, 1.88, 45.96], [-6.86, 5.24, 45.48], [-6.48, 2.66, 43.51], [-7.05, 4.97, 43.01], [-7.06, 1.72, 42.97], [-1.72, 2.95, 42.44], [-7.31, 4.64, 40.57], [-7.86, 0.44, 40.02], [-7.86, 3.69, 40.02], [-8.42, 2.74, 39.48], [-8.1, 0.24, 37.59], [-8.65, 2.53, 37.05], [-5.7, 3.61, 37.05], [-0.34, 4.82, 36.5], [-0.02, 2.32, 34.62], [-6.49, 2.45, 34.07], [-0.57, 1.37, 34.07], [-7.04, 4.75, 33.53], [-6.69, 2.13, 31.71], [-7.29, 4.42, 31.12], [-7.29, 1.18, 31.24], [-2.03, 2.41, 30.64], [-7.24, 4.61, 28.64], [-7.86, 0.31, 28.35], [-7.86, 3.55, 28.64], [-8.45, 2.5, 28.74], [-2.71, 5.0, 46.42], [-0.39, 5.07, 45.89], [-3.3, 4.04, 45.96], [-0.95, 0.91, 45.48], [-0.56, 4.82, 43.51], [-1.14, 0.65, 43.01], [-1.14, 3.88, 42.97], [-4.67, 5.11, 42.44], [-1.4, 0.31, 40.57], [-1.95, 2.61, 40.02], [-1.95, 5.85, 40.02], [-2.5, 4.9, 39.48], [-2.19, 2.4, 37.59], [-2.74, 4.69, 37.05], [-8.65, 5.78, 37.05], [-3.29, 0.5, 36.5], [-2.98, 4.49, 34.62], [-0.57, 4.62, 34.07], [-3.53, 3.54, 34.07], [-1.13, 0.42, 33.53], [-0.81, 4.29, 31.64], [-1.39, 0.12, 31.04], [-1.42, 3.34, 31.14], [-4.92, 4.51, 30.57], [-1.31, 0.19, 28.36], [-1.88, 2.5, 28.13], [-2.03, 5.68, 28.32], [-2.75, 4.71, 28.36]], "relaxed_positions_A": [[-5.9, 6.48, 7.34], [-5.91, 3.24, 8.8], [-4.42, 0.0, 8.4], [-4.43, 2.03, 8.47], [-4.43, 4.46, 8.47], [-5.91, 0.0, 9.88], [-5.91, 3.24, 10.59], [-5.9, 6.49, 11.73], [-4.44, 3.24, 11.95], [-4.44, 5.19, 11.84], [-4.44, 1.3, 11.84], [-5.91, 3.24, 13.13], [-5.91, 0.0, 13.83], [-5.91, 3.24, 15.1], [-4.44, 0.0, 15.1], [-4.44, 1.97, 15.1], [-4.44, 4.51, 15.1], [-5.91, 0.0, 16.37], [-5.91, 3.24, 17.08], [-5.91, 0.0, 18.35], [-4.44, 3.24, 18.35], [-4.44, 5.22, 18.35], [-4.44, 1.27, 18.35], [-5.91, 3.24, 19.62], [-5.91, 0.0, 20.32], [-5.93, 3.25, 21.67], [-4.51, 0.0, 21.61], [-4.43, 1.96, 21.6], [-4.44, 4.53, 21.59], [-5.92, -0.0, 22.88], [-5.94, 3.25, 23.57], [-5.88, 0.07, 25.17], [-4.42, 3.24, 24.89], [-4.4, 5.25, 25.03], [-4.4, 1.24, 24.87], [-5.88, 3.26, 26.1], [-2.95, 6.48, 7.34], [-2.95, 3.24, 8.8], [-1.46, 0.0, 8.4], [-1.47, 2.03, 8.47], [-1.47, 4.46, 8.47], [-2.96, 0.0, 9.88], [-2.96, 3.24, 10.59], [-2.95, 6.49, 11.73], [-1.48, 3.24, 11.95], [-1.48, 5.19, 11.84], [-1.48, 1.3, 11.84], [-2.96, 3.24, 13.13], [-2.96, 0.0, 13.83], [-2.96, 3.24, 15.1], [-1.48, 0.0, 15.1], [-1.48, 1.97, 15.1], [-1.48, 4.51, 15.1], [-2.96, 0.0, 16.37], [-2.96, 3.24, 17.08], [-2.96, 0.0, 18.35], [-1.48, 3.24, 18.35], [-1.48, 5.22, 18.35], [-1.48, 1.27, 18.35], [-2.96, 3.24, 19.62], [-2.96, 0.0, 20.32], [-2.96, 3.25, 21.62], [-1.48, -0.0, 21.42], [-1.48, 1.95, 21.6], [-1.47, 4.53, 21.58], [-2.94, 6.46, 22.85], [-2.96, 3.29, 23.53], [-2.95, 6.46, 24.62], [-1.48, 3.25, 24.91], [-1.47, 5.26, 24.97], [-1.48, 1.21, 24.95], [-2.97, 3.15, 26.06], [-8.86, 6.48, 7.34], [-8.87, 3.24, 8.8], [-7.38, 0.0, 8.4], [-7.39, 2.03, 8.47], [-7.39, 4.46, 8.47], [-8.87, 0.0, 9.88], [-8.87, 3.24, 10.59], [-8.86, 6.49, 11.73], [-7.39, 3.24, 11.95], [-7.39, 5.19, 11.84], [-7.39, 1.3, 11.84], [0.0, 3.24, 13.13], [0.0, 0.0, 13.83], [0.0, 3.24, 15.1], [-7.39, 0.0, 15.1], [-7.39, 1.97, 15.1], [-7.39, 4.51, 15.1], [0.0, 0.0, 16.37], [0.0, 3.24, 17.08], [0.0, 0.0, 18.35], [-7.39, 3.24, 18.35], [-7.39, 5.22, 18.35], [-7.39, 1.27, 18.35], [0.0, 3.24, 19.62], [0.0, 0.0, 20.32], [-0.01, 3.24, 21.65], [-7.33, 0.01, 21.61], [-7.4, 1.96, 21.59], [-7.4, 4.53, 21.59], [0.01, 6.48, 22.86], [-8.85, 3.26, 23.56], [0.0, 0.0, 24.64], [-7.42, 3.28, 25.03], [-7.4, 5.28, 25.09], [-7.44, 1.25, 25.05], [-0.06, 3.24, 26.08], [-5.69, 0.67, 46.41], [-3.36, 0.73, 45.87], [-6.28, 6.2, 45.95], [-3.92, 3.06, 45.47], [-3.54, 0.49, 43.5], [-4.11, 2.8, 42.99], [-4.12, 6.04, 42.96], [-7.65, 0.77, 42.42], [-4.37, 2.47, 40.56], [-4.92, 4.76, 40.01], [-4.93, 1.52, 40.01], [-5.48, 0.56, 39.47], [-5.16, 4.55, 37.58], [-5.72, 0.36, 37.03], [-2.76, 1.44, 37.03], [-6.27, 2.65, 36.49], [-5.96, 0.15, 34.6], [-3.55, 0.28, 34.06], [-6.51, 5.69, 34.06], [-4.1, 2.57, 33.51], [-3.79, 6.41, 31.62], [-4.35, 2.25, 31.12], [-4.37, 5.46, 31.09], [-7.88, 0.22, 30.76], [-4.5, 1.85, 28.57], [-5.03, 4.31, 28.07], [-5.04, 1.07, 27.84], [-5.66, 0.23, 27.13], [-8.65, 2.83, 46.41], [-6.32, 2.9, 45.87], [-0.36, 1.87, 45.95], [-6.88, 5.22, 45.47], [-6.5, 2.65, 43.5], [-7.07, 4.96, 42.99], [-7.07, 1.71, 42.96], [-1.74, 2.94, 42.42], [-7.33, 4.63, 40.56], [-7.88, 0.43, 40.01], [-7.88, 3.68, 40.01], [-8.44, 2.73, 39.47], [-8.12, 0.23, 37.58], [-8.67, 2.52, 37.03], [-5.72, 3.6, 37.03], [-0.36, 4.81, 36.49], [-0.04, 2.31, 34.6], [-6.51, 2.44, 34.06], [-0.59, 1.36, 34.06], [-7.06, 4.74, 33.51], [-6.7, 2.15, 31.69], [-7.31, 4.43, 31.13], [-7.3, 1.18, 31.23], [-2.04, 2.4, 30.66], [-7.28, 4.64, 28.62], [-7.87, 0.34, 28.37], [-7.89, 3.57, 28.64], [-8.47, 2.51, 28.75], [-2.73, 4.99, 46.41], [-0.41, 5.06, 45.87], [-3.32, 4.03, 45.95], [-0.97, 0.9, 45.47], [-0.58, 4.81, 43.5], [-1.16, 0.64, 42.99], [-1.16, 3.87, 42.96], [-4.69, 5.1, 42.42], [-1.41, 0.3, 40.56], [-1.97, 2.6, 40.01], [-1.97, 5.84, 40.01], [-2.52, 4.89, 39.47], [-2.21, 2.39, 37.58], [-2.76, 4.68, 37.03], [-8.67, 5.76, 37.03], [-3.31, 0.49, 36.49], [-3.0, 4.48, 34.6], [-0.59, 4.61, 34.06], [-3.55, 3.53, 34.06], [-1.15, 0.41, 33.51], [-0.83, 4.3, 31.63], [-1.41, 0.12, 31.06], [-1.44, 3.35, 31.15], [-4.95, 4.52, 30.56], [-1.32, 0.2, 28.36], [-1.9, 2.51, 28.19], [-2.05, 5.7, 28.34], [-2.77, 4.72, 28.37]], "largest_force_eV_per_A": 0.053}, "run_times": ["structure search with the learned potential PET-MAD and D3 (192 atoms): 453 s on 16 vCPUs (AMD EPYC).", "r²SCAN+rVV10 potentials and edges of a bulk crystal in our DFT code, 2 runs (4 to 6 atoms): 4 to 5 s each on 16 vCPUs (AMD EPYC).", "HSE06 band edges of a bulk crystal in our DFT code, 2 runs (4 to 6 atoms): 6 to 8 s each on 16 vCPUs (AMD EPYC, Intel Xeon).", "r²SCAN+rVV10 relaxation of a slab in our DFT code, 3 runs (84 to 192 atoms): 54 to 1,039 s each on 16 vCPUs (AMD EPYC, Intel Xeon).", "r²SCAN+rVV10 single point of a slab in our DFT code, 3 runs (84 to 192 atoms): 49 to 311 s each on 16 vCPUs (AMD EPYC)."]}